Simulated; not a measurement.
{"formula": "Rb5Nb2S4Cl9", "space_group": "Immm", "property": "band gap", "method": {"name": "HSE06, without phonons or spin–orbit coupling, but for the values that name the coupling", "program": "dft", "known_error": "We have no test on such crystals, and in our tests on other compounds of early transition metals HSE06 was usually wider than the measured gap, mostly an edge of absorption, by 0.4 to 1.0 eV."}, "notes": ["Coordinates of k are in the reciprocal axes of the conventional cell."], "structure": {"cell": {"a": 7.013, "b": 9.807, "c": 15.798}, "sites": [["Rb", "2a", 0, 0, 0], ["Rb", "8l", 0, 0.2798, 0.3359], ["Nb", "4j", 0.5, 0, 0.4083], ["S", "8n", 0.2528, 0.3976, 0], ["Cl", "2b", 0, 0.5, 0.5], ["Cl", "8l", 0, 0.2417, 0.1336], ["Cl", "8m", 0.2558, 0, 0.2905]], "relaxed_in": "r²SCAN+rVV10", "starting_structure": "a guess, made by putting other elements into another crystal's structure, and relaxing or resizing it with learned potentials"}, "values": {"band_gap_eV": 2.62, "gap_type": "direct", "valence_top_at": "zone-boundary point k = (0.5, 0.5, 0)", "conduction_bottom_at": "zone-boundary point k = (0.5, 0.5, 0)", "least_direct_gap_eV": 2.62, "band_gap_with_spin_orbit_eV": 2.61}, "ground_state": {"method": "r²SCAN+rVV10", "program": "dft", "energy_above_hull_meV_per_atom": 0, "band_gap_eV": 1.81, "magnetic_order": "none"}, "notes_on_the_results": {"notes": ["The valence bands are as high at the zone-boundary point k = (0.5, 0.5, 0.5), to within 0.01 eV.", "The gap with spin–orbit coupling is HSE06's, less the 0.01 eV that the coupling takes from the gap in r²SCAN on this structure."]}, "run_times": {"this_property": ["HSE06 single point with band energies (20 atoms, 32 k-points, bands at 3 k-points): 33 s on 32 vCPUs (Intel Xeon).", "r²SCAN single point, 2 runs (20 atoms): 25 s (24 k-points) and 47 s (72 k-points) on 4 vCPUs (Intel Xeon).", "r²SCAN single point with band energies, 2 runs (20 atoms, 24 k-points): 13 s (bands at 46 k-points) and 14 s (bands at 21 k-points) on 16 vCPUs (Intel Xeon).", "r²SCAN+SOC single point with band energies (20 atoms, 24 k-points, with a search for the band edges over many further k-points): 26 s on 16 vCPUs (Intel Xeon).", "Together these used 37 vCPU-minutes.", "Of these, the runs added for a study of the band edges with spin–orbit coupling (methods run: r²SCAN, r²SCAN+SOC) used 19 vCPU-minutes.", "A calculation may also rest on runs that weren't added for it."]}}